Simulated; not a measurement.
{"series": "Substitutional Ge at the 1/2⟨111⟩ screw dislocation in bcc elements", "what_changes": "the host", "about": "These values are gathered from the members' own records, and the series may have further members that aren't given here. A pair of members is compared in the methods that have both. The methods disagree on it if two put it in opposite orders, each by more than any stated margin, and it's otherwise too close to tell if one is within that margin. Signs are counted likewise. A percentage is null where the mean size is within the margin. Agreement between methods doesn't show that they're right.", "quantities": [{"quantity": "the binding energy at the best place found, in eV (positive for attraction)", "methods_and_checks": ["Plane-wave PAW DFT, on periodic arrays of dislocations 1 to 4 nm apart. PBEsol relaxed the structures, or RPBE those of Fe, Co and Ni, and the other methods are single points. This kind of calculation narrowly missed its check against measurements. r²SCAN gave 9 of 13 bindings within a factor of 1.5 (median error 18%), while H in Al, N in Fe, O in Ta and Ag in Al were 36 to 70% too weak. Differences between like cases had 13 of 16 signs right, but a median error of 53%, where 50% was allowed. That covers only the hosts Al, Fe, Ni, Cu, Ag, Ta and W."], "members": [{"member": "Nb", "PBEsol": 0.16, "r²SCAN": 0.2, "RPBE": 0.21}, {"member": "Mo", "PBEsol": 0.63, "r²SCAN": 0.66, "RPBE": 0.64}, {"member": "Ta", "PBEsol": 0.44, "r²SCAN": 0.46, "RPBE": 0.44}, {"member": "W", "PBEsol": 0.9, "r²SCAN": 0.98, "RPBE": 0.9}], "agreement": {"margin": 0.03, "all methods": {"on_each_member's_sign": {"agree": 4, "disagree": 0}, "on_each_pair's_order": {"agree": 6, "disagree": 0}}, "r²SCAN against PBEsol": {"on_each_member's_sign": {"agree": 4, "disagree": 0}, "on_each_pair's_order": {"agree": 6, "disagree": 0}, "mean_difference": 0.0425, "mean_absolute_difference_as_percent_of_the_mean_size": 8.0, "mean_absolute_difference_in_changes_between_members_as_percent_of_their_mean_size": 7.9}, "RPBE against PBEsol": {"on_each_member's_sign": {"agree": 4, "disagree": 0}, "on_each_pair's_order": {"agree": 6, "disagree": 0}, "mean_difference": 0.015, "mean_absolute_difference_as_percent_of_the_mean_size": 2.8, "mean_absolute_difference_in_changes_between_members_as_percent_of_their_mean_size": 6.6}}}]}